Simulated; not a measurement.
{"formula": "LiRa2IO6", "space_group": "Fm-3m", "property": "orbital make-up of the electronic states", "method": {"name": "r²SCAN, with Löwdin's projections of the states", "program": "our DFT code", "known_error": "In our tests on 61 crystals, our DFT code and VASP agreed within 0.05 eV on a centre and 1 point on a share nine times in ten, but another choice of orbitals often changes a share by 10 to 60% of itself, and typically moves a centre by 0.1 eV, or by 0.3 for an early metal's d and 0.7 for a metal's p."}, "notes": ["Our DFT code projects the states on free atoms' orbitals, made orthogonal by Löwdin's method, and our own script averages over energy, so counts and shares are approximate.", "A shell's centre is the mean energy of the middle 80% of its filled states, over all its element's atoms, and its marks are the means around their 10% and 90% points. Its count includes its share of the bonds, so a formally empty shell has one too.", "What a shell has below the lowest energy that is counted, as in the 2s bands of N, O and F, is left out, so its count can be short.", "Energies are from the valence-band top, and states are counted down to −12 eV. A shell may have gaps between its marks, so its centre is a mean and needn't be a level. Weight in a distant band can pull a mark far out, and the centre too.", "The shares of the highest filled and the lowest empty state are means over any states that are degenerate with them. Those within 0.3 eV can differ, since a flatter band nearby can outweigh that state.", "The empty d shell of Ra is projected on for the shares, and not for the counts.", "The d shell of Ra is wide enough to take in part of the neighbours' states, so its weight in the filled states can be too high.", "These states are calculated without spin–orbit coupling, which would split I 5p.", "The remaining notes are on the crystal's structure and ground state.", "Nearly all the compounds of Ra from which the hull is built are copies of like elements' compounds, so a missing competing phase is likelier than usual.", "The gap in r²SCAN is typically 20 to 30% too narrow, by our tests."], "caution": "Some of these results are doubtful; see the notes after them.", "values": {"filled_shells": {"I 5p": {"electrons_per_atom": 1.4, "centre_eV": -5.57, "lower_mark_eV": -6.0, "upper_mark_eV": -5.3}, "O 2p": {"electrons_per_atom": 5.2, "centre_eV": -1.81, "lower_mark_eV": -5.6, "upper_mark_eV": -0.3}}, "shares_within_0.3_eV_of_the_valence_band_top_percent": {"O 2p": 96, "Ra 6d": 2, "the rest": 2}, "shares_within_0.3_eV_of_the_conduction_band_bottom_percent": {"O 2p": 47, "the rest": 53}, "shares_of_the_highest_filled_state_percent": {"O 2p": 99, "the rest": 1}, "shares_of_the_lowest_empty_state_percent": {"O 2p": 43, "the rest": 57}}, "structure": {"cell": {"a": 8.38}, "sites": [["Li", "4a", 0, 0, 0], ["Ra", "8c", 0.25, 0.25, 0.25], ["I", "4b", 0.5, 0.5, 0.5], ["O", "24e", 0.2737, 0, 0]], "relaxed_in": "r²SCAN", "starting_structure": "a guess, made by putting other elements into another crystal's structure, with its cell estimated from like compounds, by learned potentials and a fit to DFT's volumes"}, "ground_state": {"method": "r²SCAN", "program": "our DFT code", "energy_above_hull_meV_per_atom": 0, "magnetic_order": "none"}, "notes_on_the_results": {"notes": ["The rest of the states lies in shells that aren't named, such as most elements' outer s, or in no orbital, as between the atoms. At the conduction-band bottom it is so large that the named shells are a poor description. Most metals' empty p shells aren't projected on, so their neighbours' counts and shares take in part of that weight."]}, "run_times": {"this_property": ["Our DFT code, r²SCAN single point with density of states, 2 runs (10 atoms, 5×5×5 k-mesh, 12×12×12 k-mesh for the density of states): 6 to 9 s each on 16 vCPUs.", "Of these, the runs added for the analysis of the shells (methods run: r²SCAN) used 96 vCPU-seconds.", "Of these, the runs added for the analysis of the band edges (methods run: r²SCAN) used 2.4 vCPU-minutes.", "A calculation may also rest on runs that weren't added for it."]}}